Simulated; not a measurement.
{"material": "Pm-3m NdHg(110) on F-43m ScAuSn(110)", "family": "metals on semiconductors and insulators", "design": {"substrate": "ScAuSn", "film": "NdHg", "fit": 1}, "method": "One abrupt interface between two stoichiometric slabs in vacuum, at 0 K, with the film strained to the substrate. Indices are on the axes of each space group's standard setting. Each crystal was relaxed beforehand in r²SCAN+rVV10 in VASP. The learned potential PET-MAD ranked its faces and endings, and with D3 chose the arrangement, and but for magnetic metals and some other magnets set the film's thinning and inner displacements and each slab's far face, which DFT holds as they are. r²SCAN+rVV10 in our DFT code (PAW, 480 eV, dipole correction) relaxed up to 6 Å on each side of the interface, and the same atoms of each slab alone, for up to three pairs of endings. The values are those of the pair with the highest work of separation less the cost of its two cuts, which is the potential's less what the bare slabs gain in DFT. Band edges are those of the unstrained bulk crystals in HSE06, plus any spin–orbit shift from r²SCAN in VASP, lined up by the atoms' potentials in each slab's middle, and followed to the interface along any field there.", "check_against_measurements": {"summary": "The barriers were compared with published measurements on 249 pairs, whatever face was measured and with a pair's two barriers related by its measured gap, and were 0.45 eV off for electrons and 0.53 for holes (root mean square), with the largest misses on wide gaps. Their differences between two substrates under one metal beat predicting none, though for electrons only narrowly without the gaps of over 5 eV, but those between two metals on one substrate didn't: they were 0.44 eV off against 0.38, though 70% of those measured at 0.2 eV or more had the right sign. The works were compared with those of 62 pairs, mostly from liquid drops on ceramics or glass and then raised by 28% (the median by which the solid metals' calculated surface energies exceed their liquids' measured surface tensions), and were 0.76 J/m² too high on average, most of all on nitrides, SiC and diamond, and their differences were worse than predicting none (1.04 against 0.54 J/m²). The dipole is unchecked. Where two metals' barriers were calculated to differ by 0.65 eV or more, the measured difference was typically a third of that, so a ranking of metals is the calculation's, and may not hold in real contacts. The 25 electron barriers that were calculated at 0.6 eV or less, with 1.5 eV or more for holes, were 0.5 eV too low on average. About a fifth of the library was added after this comparison: most of its magnets, ordered alloys and semimetals, every crystal of over 24 atoms, and those with Pr, Nd or a noble gas. Eleven electron barriers with those metals, seven of them Cr's, were then 0.77 eV off, or 0.43 without Cr on BN, which was 2.2 eV too low. Three more were stopped unfinished.", "properties": {"electron barrier": {"bar": "missed, with an error in a change of substrate of 0.63 eV, against a bar of 0.40 and 1.31 for predicting no change", "least_change_taken_as_resolved": "0.65 eV"}, "hole barrier": {"bar": "missed, with an error in a change of substrate of 0.80 eV, against a bar of 0.40 and 1.71 for predicting no change", "least_change_taken_as_resolved": "0.8 eV"}}, "failed": {"a barrier's change between two metals on one substrate": "an error of 0.44 eV, against a bar of 0.40 and 0.38 for predicting no change", "work of separation": "an error in a change of 1.04 J/m², against a bar of 0.45 and 0.54 for predicting no change"}}, "known_limit": "Against measurements of liquid metals on crystals with a gap, this method's works of separation did worse than predicting no change. They are those of ideal, clean faces, and can be many times the measured ones, above all on diamond, SiC and nitrides. Our DFT code often warns that a k-mesh, which is shifted off Γ, lacks the crystal's symmetry. For 107 bulk crystals with that warning, the HSE06 gaps were within 0.1 eV of VASP's. Its effect on the slabs is untested.", "warnings": ["The 4f electrons of Nd are held in the core, as for a trivalent atom, by pslibrary's PAW files with an added f projector that was set by agreement with VASP.", "Nothing tests how far the two crystals would react in time, or whether this interface could be grown. Other faces, endings or oxygen contents can give very different values."], "caution": "Some of these results are doubtful; see the notes after them.", "substrate": {"formula": "ScAuSn", "space_group": "F-43m", "lattice_lengths_A": [6.45, 6.45, 6.45], "face": "(110)", "cells_in_the_ending": 1, "outer_planes_before_relaxing": "ScAuSn, ScAuSn at 2.3 Å", "on_the_relaxed_bare_face": "each element's outermost atom lies at a depth of 0.0 Å for Sn, 0.3 Å for Sc and 0.3 Å for Au", "hse06_gap_eV": 0.16, "r2scan_rvv10_gap_without_spin_orbit_coupling_eV": 0.22, "spin_orbit_coupling_included": true, "bare_ionisation_energy_eV": 4.16, "bare_electron_affinity_eV": 4.01}, "film": {"formula": "NdHg", "space_group": "Pm-3m", "lattice_lengths_A": [3.8, 3.8, 3.8], "face": "(110)", "cells_in_the_ending": 1, "outer_planes_before_relaxing": "NdHg, NdHg at 2.7 Å", "on_the_relaxed_bare_face": "each element's outermost atom lies at a depth of 0.0 Å for Nd and 0.2 Å for Hg", "note": "The lattice lengths are the unstrained crystal's, and the bare levels the strained film's.", "bare_work_function_eV": 3.4}, "fit": "3 cells of NdHg(110) on 2 of ScAuSn(110), with [1-11] along [001], in 58.8 Å² and 90 atoms; the film is strained by −2.0% and −2.0% in the plane and +2.4% along its normal", "values": {"electron_barrier_eV": 0.3, "hole_barrier_eV": -0.15, "work_of_separation_J_per_m2": 2.23, "shortest_distance_across_A": 2.85, "interface_dipole_eV": -0.91}, "standard_errors": {"electron_barrier_eV": 0.15, "hole_barrier_eV": 0.15, "interface_dipole_eV": 0.15}, "definitions": {"electron_barrier_eV": "The substrate's conduction edge less the Fermi level.", "hole_barrier_eV": "The Fermi level less the substrate's valence edge.", "work_of_separation_J_per_m2": "The energy to part the interface into two relaxed slabs, with the film still strained.", "shortest_distance_across_A": "The shortest distance between an atom of the substrate and one of the film.", "interface_dipole_eV": "How far joining raises the film's levels against the substrate's, from where a common vacuum level puts them.", "standard_errors": "Rough allowances for tied endings, a field in a slab, charge in r²SCAN's bands or a semimetal's gap on the k-mesh. They aren't statistical, and leave out the method's own error."}, "search": ["the learned potential PET-MAD, with D3's dispersion, relaxed 32 placings, and has a work of separation of 2.22 J/m² for this one", "ScAuSn ends, before relaxing and in one cell of its face, in ScAuSn, ScAuSn at 2.3 Å", "NdHg ends, before relaxing and in one cell of its face, in NdHg, NdHg at 2.7 Å", "the potential has no spin, and was given La in place of Nd"], "other_endings": [], "bonding": "shortest distance across 2.85 Å (Hg–Au, the film's atom first); contacts within 1.17 times their covalent radii and 0.7 Å of both atoms' shortest: Hg–Au 3.4 per nm² at 2.85–3.01 Å, Hg–Sn 1.7 per nm² at 2.94 Å, Hg–Sc 5.1 per nm² at 3.01–3.46 Å, Nd–Au 5.1 per nm² at 3.13–3.56 Å, Nd–Sn 5.1 per nm² at 3.13–3.34 Å, Nd–Sc 3.4 per nm² at 3.24–3.41 Å", "structure": {"cell_A": [[0.0, 6.45, 0.0], [-9.121, 0.0, 0.0], [0.0, 0.0, 50.4]], "symbols": "Sc Au Sn Sc Au Sn Sc Au Sn Sc Au Sn Sc Au Sn Sc Au Sn Sc Au Sn Sc Au Sn Sc Au Sn Sc Au Sn Sc Au Sn Sc Au Sn Sc Au Sn Sc Au Sn Sc Au Sn Sc Au Sn Sc Au Sn Sc Au Sn Sc Au Sn Sc Au Sn Nd Hg Nd Hg Nd Hg Nd Hg Nd Hg Nd Hg Nd Hg Nd Hg Nd Hg Nd Hg Nd Hg Nd Hg Nd Hg Nd Hg Nd Hg", "substrate_atoms": 60, "positions_from_the_learned_potential_A": [[-2.28, 3.28, 8.0], [-4.56, 4.96, 7.95], [-2.29, 0.13, 7.67], [-4.56, 0.0, 10.17], [-2.28, 1.58, 10.2], [-4.56, 3.2, 10.18], [-2.28, 3.22, 12.47], [-4.56, 4.84, 12.47], [-2.28, 0.0, 12.47], [-0.0, 0.0, 14.75], [-2.28, 1.61, 14.75], [-4.56, 3.22, 14.75], [-2.28, 3.22, 17.03], [-0.0, 4.84, 17.03], [-2.28, 0.0, 17.03], [-4.56, 0.0, 19.31], [-2.28, 1.61, 19.31], [-0.0, 3.22, 19.31], [-2.28, 3.22, 21.59], [-4.56, 4.84, 21.59], [-2.28, 0.0, 21.59], [-4.56, 0.0, 23.87], [-2.28, 1.61, 23.87], [-4.56, 3.22, 23.87], [-2.28, 3.2, 26.19], [-4.55, 4.86, 26.09], [-2.28, 0.02, 26.16], [-4.47, 0.03, 28.39], [-2.25, 1.64, 28.58], [-4.63, 3.25, 28.33], [-6.84, 3.28, 8.0], [-0.0, 4.96, 7.95], [-6.85, 0.13, 7.67], [-9.12, 0.0, 10.17], [-6.84, 1.58, 10.2], [-0.0, 3.2, 10.18], [-6.84, 3.22, 12.47], [0.0, 4.84, 12.47], [-6.84, 0.0, 12.47], [-4.56, 0.0, 14.75], [-6.84, 1.61, 14.75], [0.0, 3.22, 14.75], [-6.84, 3.22, 17.03], [-4.56, 4.84, 17.03], [-6.84, 0.0, 17.03], [0.0, 0.0, 19.31], [-6.84, 1.61, 19.31], [-4.56, 3.22, 19.31], [-6.84, 3.22, 21.59], [0.0, 4.84, 21.59], [-6.84, 0.0, 21.59], [0.0, 0.0, 23.87], [-6.84, 1.61, 23.87], [0.0, 3.22, 23.87], [-6.83, 3.2, 26.18], [-0.0, 4.81, 26.11], [-6.84, 0.0, 26.16], [-0.06, 6.42, 28.33], [-6.89, 1.47, 28.54], [-9.08, 3.27, 28.47], [-6.13, 5.1, 42.73], [-6.13, 1.88, 42.32], [-4.61, 0.8, 39.57], [-7.65, 6.17, 40.02], [-6.13, 5.11, 36.84], [-6.13, 1.88, 36.84], [-4.51, 0.5, 33.84], [-7.61, 6.24, 34.04], [-6.54, 4.77, 30.54], [-5.96, 1.52, 31.27], [-0.05, 0.8, 42.73], [-0.05, 4.03, 42.32], [-7.65, 2.95, 39.57], [-1.57, 1.87, 40.02], [-0.05, 0.81, 36.84], [-0.05, 4.03, 36.84], [-7.53, 3.02, 33.87], [-1.6, 2.0, 34.12], [-0.03, 1.52, 31.29], [-0.43, 4.83, 30.98], [-3.09, 2.95, 42.73], [-3.09, 6.18, 42.32], [-1.57, 5.1, 39.57], [-4.61, 4.02, 40.02], [-3.09, 2.96, 36.84], [-3.09, 6.18, 36.84], [-1.49, 5.22, 33.94], [-4.51, 3.8, 34.13], [-3.19, 3.24, 31.16], [-3.06, 6.43, 31.01]], "relaxed_positions_A": [[-2.28, 3.28, 8.0], [-4.56, 4.96, 7.95], [-2.29, 0.13, 7.67], [-4.56, 0.0, 10.17], [-2.28, 1.58, 10.2], [-4.56, 3.2, 10.18], [-2.28, 3.22, 12.47], [-4.56, 4.84, 12.47], [-2.28, 0.0, 12.47], [0.0, 0.0, 14.75], [-2.28, 1.61, 14.75], [-4.56, 3.22, 14.75], [-2.28, 3.22, 17.03], [0.0, 4.84, 17.03], [-2.28, 0.0, 17.03], [-4.56, 0.0, 19.31], [-2.28, 1.61, 19.31], [0.0, 3.22, 19.31], [-2.28, 3.22, 21.59], [-4.56, 4.84, 21.59], [-2.28, 0.0, 21.59], [-4.56, 0.0, 23.87], [-2.28, 1.61, 23.87], [-4.56, 3.22, 23.87], [-2.31, 3.21, 26.19], [-4.57, 4.86, 26.1], [-2.3, 0.01, 26.16], [-4.52, 0.03, 28.44], [-2.29, 1.63, 28.53], [-4.68, 3.27, 28.37], [-6.84, 3.28, 8.0], [-0.0, 4.96, 7.95], [-6.85, 0.13, 7.67], [-9.12, 0.0, 10.17], [-6.84, 1.58, 10.2], [-0.0, 3.2, 10.18], [-6.84, 3.22, 12.47], [0.0, 4.84, 12.47], [-6.84, 0.0, 12.47], [-4.56, 0.0, 14.75], [-6.84, 1.61, 14.75], [0.0, 3.22, 14.75], [-6.84, 3.22, 17.03], [-4.56, 4.84, 17.03], [-6.84, 0.0, 17.03], [0.0, 0.0, 19.31], [-6.84, 1.61, 19.31], [-4.56, 3.22, 19.31], [-6.84, 3.22, 21.59], [0.0, 4.84, 21.59], [-6.84, 0.0, 21.59], [0.0, 0.0, 23.87], [-6.84, 1.61, 23.87], [0.0, 3.22, 23.87], [-6.85, 3.19, 26.19], [-0.02, 4.82, 26.12], [-6.85, -0.01, 26.16], [-0.1, 6.38, 28.37], [-6.93, 1.44, 28.54], [-9.11, 3.22, 28.44], [-5.98, 5.18, 42.42], [-5.98, 1.96, 42.02], [-4.46, 0.88, 39.26], [-7.5, 6.26, 39.71], [-5.98, 5.19, 36.53], [-5.98, 1.97, 36.53], [-4.46, 0.63, 33.72], [-7.47, 6.25, 33.67], [-6.49, 4.85, 30.7], [-5.89, 1.61, 31.19], [0.1, 0.88, 42.42], [0.1, 4.11, 42.02], [-7.5, 3.03, 39.26], [-1.42, 1.96, 39.71], [0.1, 0.89, 36.53], [0.1, 4.12, 36.53], [-7.42, 3.03, 33.8], [-1.54, 1.95, 33.9], [0.06, 1.48, 31.21], [-0.35, 4.78, 30.91], [-2.94, 3.03, 42.42], [-2.94, 6.26, 42.02], [-1.42, 5.18, 39.26], [-4.46, 4.11, 39.71], [-2.94, 3.04, 36.53], [-2.94, 6.27, 36.53], [-1.34, 5.19, 33.77], [-4.42, 3.93, 33.96], [-3.1, 3.26, 31.07], [-2.91, 6.49, 31.0]], "largest_force_eV_per_A": 0.041}, "notes_on_the_results": {"warnings": ["A negative barrier's size isn't reliable, since the edges were corrected after the charge had settled, and the k-mesh misses the band's extremum. It means that there is little or no barrier, and that the other is about the gap.", "In the joined cell, through much of the slab of NdHg, some distances between neighbours have changed by about 0.4 Å beyond any strain, so it may no longer have the structure that is named."]}, "run_times": ["structure search with the learned potential PET-MAD and D3 (90 atoms): 104 s on 16 vCPUs (Intel Xeon).", "r²SCAN+rVV10 potentials and edges of a bulk crystal in our DFT code (3 atoms): 4 s on 16 vCPUs (AMD EPYC).", "HSE06 band edges of a bulk crystal in our DFT code (3 atoms): 10 s on 16 vCPUs (AMD EPYC).", "r²SCAN+rVV10 relaxation of a slab in our DFT code, 3 runs (30 to 90 atoms): 70 to 660 s each on 16 vCPUs (Intel Xeon).", "r²SCAN+rVV10 single point of a slab in our DFT code, 3 runs (30 to 90 atoms): 40 to 680 s each on 16 vCPUs (AMD EPYC, Intel Xeon)."]}